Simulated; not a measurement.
{"material": "Cmcm NbB(010) on R-3m YOF(0001)", "family": "metals on semiconductors and insulators", "design": {"substrate": "YOF", "film": "NbB", "fit": 1}, "method": "One abrupt interface between two stoichiometric slabs in vacuum, at 0 K, with the film strained to the substrate. Indices are on the axes of each space group's standard setting. Each crystal was relaxed beforehand in r²SCAN+rVV10 in VASP. The learned potential PET-MAD ranked its faces and endings, and with D3 chose the arrangement, and but for magnetic metals and some other magnets set the film's thinning and inner displacements and each slab's far face, which DFT holds as they are. r²SCAN+rVV10 in our DFT code (PAW, 480 eV, dipole correction) relaxed up to 6 Å on each side of the interface, and the same atoms of each slab alone, for up to three pairs of endings. The values are those of the pair with the highest work of separation less the cost of its two cuts, which is the potential's less what the bare slabs gain in DFT. Band edges are those of the unstrained bulk crystals in HSE06, plus any spin–orbit shift from r²SCAN in VASP, lined up by the atoms' potentials in each slab's middle, and followed to the interface along any field there.", "check_against_measurements": {"summary": "The barriers were compared with published measurements on 249 pairs, whatever face was measured and with a pair's two barriers related by its measured gap, and were 0.45 eV off for electrons and 0.53 for holes (root mean square), with the largest misses on wide gaps. Their differences between two substrates under one metal beat predicting none, though for electrons only narrowly without the gaps of over 5 eV, but those between two metals on one substrate didn't: they were 0.44 eV off against 0.38, though 70% of those measured at 0.2 eV or more had the right sign. The works were compared with those of 62 pairs, mostly from liquid drops on ceramics or glass and then raised by 28% (the median by which the solid metals' calculated surface energies exceed their liquids' measured surface tensions), and were 0.76 J/m² too high on average, most of all on nitrides, SiC and diamond, and their differences were worse than predicting none (1.04 against 0.54 J/m²). The dipole is unchecked. Where two metals' barriers were calculated to differ by 0.65 eV or more, the measured difference was typically a third of that, so a ranking of metals is the calculation's, and may not hold in real contacts. The 25 electron barriers that were calculated at 0.6 eV or less, with 1.5 eV or more for holes, were 0.5 eV too low on average. About a fifth of the library was added after this comparison: most of its magnets, ordered alloys and semimetals, every crystal of over 24 atoms, and those with Pr, Nd or a noble gas. Eleven electron barriers with those metals, seven of them Cr's, were then 0.77 eV off, or 0.43 without Cr on BN, which was 2.2 eV too low. Three more were stopped unfinished.", "properties": {"electron barrier": {"bar": "missed, with an error in a change of substrate of 0.63 eV, against a bar of 0.40 and 1.31 for predicting no change", "least_change_taken_as_resolved": "0.65 eV"}, "hole barrier": {"bar": "missed, with an error in a change of substrate of 0.80 eV, against a bar of 0.40 and 1.71 for predicting no change", "least_change_taken_as_resolved": "0.8 eV"}}, "failed": {"a barrier's change between two metals on one substrate": "an error of 0.44 eV, against a bar of 0.40 and 0.38 for predicting no change", "work of separation": "an error in a change of 1.04 J/m², against a bar of 0.45 and 0.54 for predicting no change"}}, "known_limit": "Against measurements of liquid metals on crystals with a gap, this method's works of separation did worse than predicting no change. They are those of ideal, clean faces, and can be many times the measured ones, above all on diamond, SiC and nitrides. Our DFT code often warns that a k-mesh, which is shifted off Γ, lacks the crystal's symmetry. For 107 bulk crystals with that warning, the HSE06 gaps were within 0.1 eV of VASP's. Its effect on the slabs is untested.", "warnings": ["Nothing tests how far the two crystals would react in time, or whether this interface could be grown. Other faces, endings or oxygen contents can give very different values."], "substrate": {"formula": "YOF", "space_group": "R-3m", "lattice_lengths_A": [3.786, 3.786, 18.832], "face": "(0001)", "cells_in_the_ending": 1, "outer_planes_before_relaxing": "F, Y at 1.0 Å, O at 1.6 Å", "on_the_relaxed_bare_face": "each element's outermost atom lies at a depth of 0.0 Å for F, 1.1 Å for Y and 1.6 Å for O", "hse06_gap_eV": 6.66, "r2scan_rvv10_gap_without_spin_orbit_coupling_eV": 5.47, "spin_orbit_coupling_included": true, "bare_ionisation_energy_eV": 7.53, "bare_electron_affinity_eV": 0.87}, "film": {"formula": "NbB", "space_group": "Cmcm", "lattice_lengths_A": [3.292, 8.725, 3.164], "face": "(010)", "cells_in_the_ending": 1, "outer_planes_before_relaxing": "Nb, B at 0.8 Å, B at 1.8 Å, Nb at 2.5 Å", "on_the_relaxed_bare_face": "each element's outermost atom lies at a depth of 0.0 Å for Nb and 0.8 Å for B", "note": "The lattice lengths are the unstrained crystal's, and the bare levels the strained film's.", "bare_work_function_eV": 4.13}, "fit": "6 cells of NbB(010) on 5 of YOF(0001), with [100] along [10-10], in 62.1 Å² and 162 atoms; the film is strained by −0.3% and −0.4% in the plane and +0.3% along its normal", "values": {"electron_barrier_eV": 1.62, "hole_barrier_eV": 5.04, "work_of_separation_J_per_m2": 1.09, "shortest_distance_across_A": 2.23, "interface_dipole_eV": 1.64}, "standard_errors": {}, "definitions": {"electron_barrier_eV": "The substrate's conduction edge less the Fermi level.", "hole_barrier_eV": "The Fermi level less the substrate's valence edge.", "work_of_separation_J_per_m2": "The energy to part the interface into two relaxed slabs, with the film still strained.", "shortest_distance_across_A": "The shortest distance between an atom of the substrate and one of the film.", "interface_dipole_eV": "How far joining raises the film's levels against the substrate's, from where a common vacuum level puts them."}, "search": ["the learned potential PET-MAD, with D3's dispersion, relaxed 32 placings, and has a work of separation of 1.42 J/m² for this one", "YOF ends, before relaxing and in one cell of its face, in F, Y at 1.0 Å, O at 1.6 Å", "NbB ends, before relaxing and in one cell of its face, in Nb, B at 0.8 Å, B at 1.8 Å, Nb at 2.5 Å"], "other_endings": [], "bonding": "shortest distance across 2.23 Å (Nb–F, the film's atom first); contacts within 1.17 times their covalent radii and 0.7 Å of both atoms' shortest: Nb–F 9.7 per nm² at 2.23–2.56 Å", "structure": {"cell_A": [[0.0, 6.558, 0.0], [-9.465, -3.279, 0.0], [0.0, 0.0, 44.8]], "symbols": "F Y O O Y F F Y O O Y F F Y O O Y F F Y O O Y F F Y O O Y F F Y O O Y F F Y O O Y F F Y O O Y F F Y O O Y F F Y O O Y F F Y O O Y F F Y O O Y F F Y O O Y F F Y O O Y F F Y O O Y F Nb B B Nb Nb B B Nb Nb B B Nb Nb B B Nb Nb B B Nb Nb B B Nb Nb B B Nb Nb B B Nb Nb B B Nb Nb B B Nb Nb B B Nb Nb B B Nb Nb B B Nb Nb B B Nb Nb B B Nb Nb B B Nb Nb B B Nb Nb B B Nb", "substrate_atoms": 90, "positions_from_the_learned_potential_A": [[-5.68, 1.1, 7.01], [-7.57, 2.19, 8.07], [-7.57, 0.0, 8.64], [-7.57, 2.19, 10.32], [-0.0, 0.0, 10.89], [-5.68, 1.09, 11.95], [-5.68, 3.28, 13.3], [-5.68, 1.09, 14.35], [-7.57, 2.19, 14.91], [-5.68, 1.09, 16.62], [-7.57, 2.19, 17.18], [-7.57, 0.0, 18.22], [-7.57, 2.18, 19.64], [-0.01, 0.0, 20.6], [-5.67, 1.1, 21.22], [-5.68, 3.32, 22.91], [-5.7, 1.1, 23.44], [-7.58, 2.21, 24.44], [-1.89, 1.1, 7.01], [-3.79, 2.19, 8.07], [-3.78, 0.0, 8.64], [-3.79, 2.19, 10.32], [-5.68, 3.28, 10.89], [-1.89, 1.09, 11.95], [-1.89, 3.28, 13.3], [-1.89, 1.09, 14.35], [-3.79, 2.19, 14.91], [-1.89, 1.09, 16.62], [-3.79, 2.19, 17.18], [-3.79, 0.0, 18.22], [-3.79, 2.19, 19.63], [-5.67, 3.28, 20.6], [-1.92, 1.09, 21.22], [-1.87, 3.25, 22.98], [-1.92, 1.07, 23.44], [-3.9, 2.2, 24.5], [-3.78, 4.38, 7.01], [-5.68, -1.09, 8.07], [-5.68, 3.28, 8.64], [-5.68, -1.09, 10.32], [-7.57, 0.0, 10.89], [-3.79, 4.37, 11.95], [-3.79, -0.0, 13.3], [-3.79, 4.37, 14.35], [-5.68, -1.09, 14.91], [-3.79, 4.37, 16.62], [-5.68, -1.09, 17.18], [-5.68, 3.28, 18.22], [-5.67, -1.09, 19.64], [-7.57, 0.01, 20.6], [-3.76, 4.37, 21.22], [-3.81, -0.03, 22.97], [-3.77, 4.35, 23.45], [-5.82, -1.0, 24.72], [-7.57, -2.18, 7.01], [-9.46, -1.09, 8.07], [-9.46, 3.28, 8.64], [-9.46, -1.09, 10.32], [-1.89, 3.28, 10.89], [-7.57, -2.19, 11.95], [-7.57, -0.0, 13.3], [-7.57, -2.19, 14.35], [-9.47, -1.09, 14.91], [-7.57, -2.19, 16.62], [-9.47, -1.09, 17.18], [-9.47, -3.28, 18.22], [-0.01, 2.19, 19.64], [-1.89, 3.27, 20.62], [-7.58, -2.18, 21.16], [-7.57, -0.01, 22.91], [-7.57, -2.19, 23.37], [-9.3, -0.99, 24.73], [-9.46, 1.1, 7.01], [-1.89, 5.46, 8.07], [-1.89, 3.28, 8.64], [-1.89, 5.47, 10.32], [-3.79, 0.0, 10.89], [-9.47, 1.09, 11.95], [-0.0, 6.56, 13.3], [-9.47, 1.09, 14.35], [-1.89, 5.46, 14.91], [-0.0, 4.37, 16.62], [-1.89, 5.46, 17.18], [-1.89, 3.28, 18.22], [-1.9, 5.47, 19.63], [-3.79, -0.0, 20.61], [-0.01, 4.38, 21.22], [-0.01, 0.04, 22.91], [-9.45, 1.1, 23.44], [-1.79, 5.47, 24.49], [-9.17, -0.95, 37.79], [-1.28, 3.97, 37.05], [-9.17, 0.69, 36.07], [-1.28, 2.33, 35.3], [-9.16, 0.69, 33.48], [-1.28, 5.61, 32.73], [-9.16, -0.95, 31.7], [-1.28, 3.97, 30.95], [-9.17, -0.94, 29.11], [-1.28, 3.98, 28.32], [-9.16, 0.72, 27.36], [-1.33, 5.62, 26.58], [-9.17, 2.33, 37.79], [-1.28, 0.69, 37.05], [-9.17, -2.59, 36.07], [-1.28, 5.61, 35.3], [-9.16, -2.58, 33.48], [-1.28, 2.33, 32.73], [-9.16, 2.33, 31.7], [-1.28, 0.7, 30.95], [-9.16, 2.33, 29.11], [-1.28, 0.68, 28.34], [-9.16, -2.62, 27.38], [-1.18, 2.31, 26.64], [-2.86, 2.33, 37.79], [-4.43, 3.97, 37.05], [-2.86, 3.97, 36.07], [-4.43, 2.33, 35.3], [-2.85, 3.97, 33.48], [-4.43, -0.95, 32.73], [-2.85, 2.33, 31.7], [-4.43, 3.97, 30.95], [-2.86, 2.33, 29.11], [-4.43, 3.96, 28.34], [-2.85, 3.96, 27.36], [-4.52, -0.97, 26.63], [-2.86, -0.95, 37.79], [-4.43, 0.69, 37.05], [-2.86, 0.69, 36.07], [-4.43, -0.95, 35.3], [-2.85, 0.69, 33.48], [-4.43, 2.33, 32.73], [-2.85, -0.95, 31.7], [-4.43, 0.69, 30.95], [-2.85, -0.95, 29.11], [-4.44, 0.7, 28.32], [-2.87, 0.68, 27.36], [-4.39, 2.34, 26.59], [-6.01, 2.33, 37.79], [-7.59, -2.59, 37.05], [-6.01, 3.97, 36.07], [-7.59, 2.33, 35.3], [-6.01, 3.97, 33.48], [-7.59, -0.95, 32.73], [-6.01, 2.33, 31.7], [-7.59, -2.58, 30.95], [-6.02, 2.33, 29.11], [-7.59, -2.58, 28.33], [-6.02, 3.94, 27.38], [-7.6, -0.97, 26.55], [-6.01, -0.95, 37.79], [-7.59, 0.69, 37.05], [-6.01, 0.69, 36.07], [-7.59, -0.95, 35.3], [-6.01, 0.69, 33.48], [-7.59, 2.33, 32.73], [-6.01, -0.95, 31.7], [-7.59, 0.69, 30.95], [-6.01, -0.94, 29.11], [-7.59, 0.69, 28.31], [-6.02, 0.72, 27.36], [-7.58, 2.34, 26.56]], "relaxed_positions_A": [[-5.68, 1.1, 7.01], [-7.57, 2.19, 8.07], [-7.57, 0.0, 8.64], [-7.57, 2.19, 10.32], [-0.0, 0.0, 10.89], [-5.68, 1.09, 11.95], [-5.68, 3.28, 13.3], [-5.68, 1.09, 14.35], [-7.57, 2.19, 14.91], [-5.68, 1.09, 16.62], [-7.57, 2.19, 17.18], [-7.57, 0.0, 18.22], [-7.57, 2.17, 19.58], [-0.01, 0.0, 20.62], [-5.68, 1.1, 21.2], [-5.68, 3.32, 22.88], [-5.7, 1.09, 23.45], [-7.57, 2.18, 24.37], [-1.89, 1.1, 7.01], [-3.79, 2.19, 8.07], [-3.78, 0.0, 8.64], [-3.79, 2.19, 10.32], [-5.68, 3.28, 10.89], [-1.89, 1.09, 11.95], [-1.89, 3.28, 13.3], [-1.89, 1.09, 14.35], [-3.79, 2.19, 14.91], [-1.89, 1.09, 16.62], [-3.79, 2.19, 17.18], [-3.79, 0.0, 18.22], [-3.79, 2.18, 19.58], [-5.67, 3.28, 20.62], [-1.92, 1.08, 21.19], [-1.87, 3.24, 22.93], [-1.92, 1.05, 23.48], [-3.87, 2.18, 24.44], [-3.78, 4.38, 7.01], [-5.68, -1.09, 8.07], [-5.68, 3.28, 8.64], [-5.68, -1.09, 10.32], [-7.57, 0.0, 10.89], [-3.79, 4.37, 11.95], [-3.79, 0.0, 13.3], [-3.79, 4.37, 14.35], [-5.68, -1.09, 14.91], [-3.79, 4.37, 16.62], [-5.68, -1.09, 17.18], [-5.68, 3.28, 18.22], [-5.67, -1.09, 19.59], [-7.57, 0.0, 20.62], [-3.76, 4.36, 21.19], [-3.81, -0.04, 22.93], [-3.76, 4.34, 23.48], [-5.8, -0.96, 24.67], [-7.57, -2.18, 7.01], [-9.46, -1.09, 8.07], [-9.46, 3.28, 8.64], [-9.46, -1.09, 10.32], [-1.89, 3.28, 10.89], [-7.57, -2.19, 11.95], [-7.57, 0.0, 13.3], [-7.57, -2.19, 14.35], [-9.47, -1.09, 14.91], [-7.57, -2.19, 16.62], [-9.47, -1.09, 17.18], [-9.47, -3.28, 18.22], [-0.01, 2.19, 19.59], [-1.89, 3.27, 20.64], [-7.57, -2.19, 21.15], [-7.57, -0.02, 22.87], [-7.57, -2.2, 23.42], [-9.32, -0.96, 24.69], [-9.46, 1.1, 7.01], [-1.89, 5.46, 8.07], [-1.89, 3.28, 8.64], [-1.89, 5.47, 10.32], [-3.79, 0.0, 10.89], [-9.47, 1.09, 11.95], [0.0, 6.56, 13.3], [-9.47, 1.09, 14.35], [-1.89, 5.46, 14.91], [0.0, 4.37, 16.62], [-1.89, 5.46, 17.18], [-1.89, 3.28, 18.22], [-1.89, 5.46, 19.58], [-3.79, -0.01, 20.64], [-0.0, 4.38, 21.2], [-0.01, 0.05, 22.88], [-9.45, 1.09, 23.46], [-1.81, 5.45, 24.43], [-9.17, -0.94, 37.84], [-1.28, 3.98, 37.09], [-9.17, 0.7, 36.11], [-1.28, 2.34, 35.35], [-9.17, 0.7, 33.53], [-1.28, 5.62, 32.77], [-9.17, -0.94, 31.75], [-1.28, 3.98, 31.0], [-9.17, -0.93, 29.15], [-1.28, 3.99, 28.35], [-9.15, 0.73, 27.39], [-1.32, 5.64, 26.6], [-9.17, 2.34, 37.84], [-1.28, 0.7, 37.09], [-9.17, -2.58, 36.11], [-1.28, 5.62, 35.35], [-9.17, -2.57, 33.53], [-1.28, 2.34, 32.77], [-9.17, 2.34, 31.75], [-1.28, 0.7, 31.0], [-9.16, 2.34, 29.13], [-1.28, 0.7, 28.36], [-9.16, -2.59, 27.42], [-1.16, 2.31, 26.65], [-2.86, 2.34, 37.84], [-4.44, 3.98, 37.09], [-2.86, 3.98, 36.11], [-4.43, 2.34, 35.35], [-2.86, 3.98, 33.53], [-4.43, -0.94, 32.77], [-2.86, 2.34, 31.75], [-4.43, 3.98, 31.0], [-2.85, 2.34, 29.14], [-4.43, 3.98, 28.36], [-2.84, 3.98, 27.4], [-4.54, -0.96, 26.65], [-2.86, -0.94, 37.84], [-4.44, 0.7, 37.09], [-2.86, 0.7, 36.11], [-4.43, -0.94, 35.35], [-2.86, 0.7, 33.53], [-4.43, 2.34, 32.77], [-2.86, -0.94, 31.75], [-4.43, 0.7, 31.0], [-2.86, -0.94, 29.14], [-4.44, 0.71, 28.35], [-2.87, 0.7, 27.4], [-4.4, 2.36, 26.6], [-6.01, 2.34, 37.84], [-7.59, -2.58, 37.09], [-6.01, 3.98, 36.11], [-7.59, 2.34, 35.35], [-6.01, 3.98, 33.53], [-7.59, -0.94, 32.77], [-6.01, 2.34, 31.75], [-7.59, -2.58, 31.0], [-6.01, 2.34, 29.13], [-7.59, -2.57, 28.34], [-6.02, 3.96, 27.42], [-7.59, -0.94, 26.58], [-6.01, -0.94, 37.84], [-7.59, 0.7, 37.09], [-6.01, 0.7, 36.11], [-7.59, -0.94, 35.35], [-6.01, 0.7, 33.53], [-7.59, 2.34, 32.77], [-6.01, -0.94, 31.75], [-7.59, 0.7, 31.0], [-6.01, -0.93, 29.15], [-7.59, 0.71, 28.33], [-6.03, 0.72, 27.39], [-7.58, 2.35, 26.59]], "largest_force_eV_per_A": 0.046}, "run_times": ["structure search with the learned potential PET-MAD and D3 (162 atoms): 171 s on 16 vCPUs (AMD EPYC).", "r²SCAN+rVV10 potentials and edges of a bulk crystal in our DFT code (6 atoms): 11 s on 16 vCPUs (AMD EPYC).", "HSE06 band edges of a bulk crystal in our DFT code (6 atoms): 9 s on 16 vCPUs (AMD EPYC).", "r²SCAN+rVV10 relaxation of a slab in our DFT code, 3 runs (72 to 162 atoms): 60 to 990 s each on 16 vCPUs (Intel Xeon).", "r²SCAN+rVV10 single point of a slab in our DFT code, 3 runs (72 to 162 atoms): 47 to 497 s each on 16 vCPUs (AMD EPYC, Intel Xeon)."]}